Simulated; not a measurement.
{"material": "P6₃/mmc Ru(0001) on R-3 ZnPdF₆(01-12)", "family": "metals on semiconductors and insulators", "design": {"substrate": "ZnPdF6", "film": "Ru", "fit": 1}, "method": "One abrupt interface between two stoichiometric slabs in vacuum, at 0 K, with the film strained to the substrate. Indices are on the axes of each space group's standard setting. Each crystal was relaxed beforehand in r²SCAN+rVV10 in VASP. The learned potential PET-MAD ranked its faces and endings, and with D3 chose the arrangement, and but for magnetic metals and some other magnets set the film's thinning and inner displacements and each slab's far face, which DFT holds as they are. r²SCAN+rVV10 in our DFT code (PAW, 480 eV, dipole correction) relaxed up to 6 Å on each side of the interface, and the same atoms of each slab alone, for up to three pairs of endings. The values are those of the pair with the highest work of separation less the cost of its two cuts, which is the potential's less what the bare slabs gain in DFT. Band edges are those of the unstrained bulk crystals in HSE06, plus any spin–orbit shift from r²SCAN in VASP, lined up by the atoms' potentials in each slab's middle, and followed to the interface along any field there.", "check_against_measurements": {"summary": "The barriers were compared with published measurements on 249 pairs, whatever face was measured and with a pair's two barriers related by its measured gap, and were 0.45 eV off for electrons and 0.53 for holes (root mean square), with the largest misses on wide gaps. Their differences between two substrates under one metal beat predicting none, though for electrons only narrowly without the gaps of over 5 eV, but those between two metals on one substrate didn't: they were 0.44 eV off against 0.38, though 70% of those measured at 0.2 eV or more had the right sign. The works were compared with those of 62 pairs, mostly from liquid drops on ceramics or glass and then raised by 28% (the median by which the solid metals' calculated surface energies exceed their liquids' measured surface tensions), and were 0.76 J/m² too high on average, most of all on nitrides, SiC and diamond, and their differences were worse than predicting none (1.04 against 0.54 J/m²). The dipole is unchecked. Where two metals' barriers were calculated to differ by 0.65 eV or more, the measured difference was typically a third of that, so a ranking of metals is the calculation's, and may not hold in real contacts. The 25 electron barriers that were calculated at 0.6 eV or less, with 1.5 eV or more for holes, were 0.5 eV too low on average. About a fifth of the library was added after this comparison: most of its magnets, ordered alloys and semimetals, every crystal of over 24 atoms, and those with Pr, Nd or a noble gas. Eleven electron barriers with those metals, seven of them Cr's, were then 0.77 eV off, or 0.43 without Cr on BN, which was 2.2 eV too low. Three more were stopped unfinished.", "properties": {"electron barrier": {"bar": "missed, with an error in a change of substrate of 0.63 eV, against a bar of 0.40 and 1.31 for predicting no change", "least_change_taken_as_resolved": "0.65 eV"}, "hole barrier": {"bar": "missed, with an error in a change of substrate of 0.80 eV, against a bar of 0.40 and 1.71 for predicting no change", "least_change_taken_as_resolved": "0.8 eV"}}, "failed": {"a barrier's change between two metals on one substrate": "an error of 0.44 eV, against a bar of 0.40 and 0.38 for predicting no change", "work of separation": "an error in a change of 1.04 J/m², against a bar of 0.45 and 0.54 for predicting no change"}}, "known_limit": "Against measurements of liquid metals on crystals with a gap, this method's works of separation did worse than predicting no change. They are those of ideal, clean faces, and can be many times the measured ones, above all on diamond, SiC and nitrides. Our DFT code often warns that a k-mesh, which is shifted off Γ, lacks the crystal's symmetry. For 107 bulk crystals with that warning, the HSE06 gaps were within 0.1 eV of VASP's. Its effect on the slabs is untested.", "warnings": ["Nothing tests how far the two crystals would react in time, or whether this interface could be grown. Other faces, endings or oxygen contents can give very different values."], "caution": "Some of these results are doubtful; see the notes after them.", "substrate": {"formula": "ZnPdF6", "space_group": "R-3", "lattice_lengths_A": [4.864, 4.864, 13.649], "face": "(01-12)", "cells_in_the_ending": 1, "outer_planes_before_relaxing": "F, F₂ at 1.2 Å, ZnPd at 1.7 Å, F₂ at 2.3 Å (the cut goes through a plane of F₂, and leaves it partly filled, with F)", "on_the_relaxed_bare_face": "each element's outermost atom lies at a depth of 0.0 Å for F, 1.7 Å for Pd and 1.9 Å for Zn", "hse06_gap_eV": 3.9, "r2scan_rvv10_gap_without_spin_orbit_coupling_eV": 2.19, "spin_orbit_coupling_included": true, "bare_ionisation_energy_eV": 11.02, "bare_electron_affinity_eV": 7.12}, "film": {"formula": "Ru", "space_group": "P6_3/mmc", "lattice_lengths_A": [2.699, 2.699, 4.267], "face": "(0001)", "cells_in_the_ending": 1, "outer_planes_before_relaxing": "Ru, Ru at 2.1 Å", "note": "The lattice lengths are the unstrained crystal's, and the bare levels the strained film's.", "bare_work_function_eV": 5.05}, "fit": "4 cells of Ru(0001) on 1 of ZnPdF₆(01-12), with [1-100] along [2-1-10], in 26.0 Å² and 72 atoms; the film is strained by +4.0% and −1.0% in the plane and −0.5% along its normal", "values": {"electron_barrier_eV": 0.51, "hole_barrier_eV": 3.39, "work_of_separation_J_per_m2": 3.01, "shortest_distance_across_A": 1.99, "interface_dipole_eV": -2.58}, "standard_errors": {}, "definitions": {"electron_barrier_eV": "The substrate's conduction edge less the Fermi level.", "hole_barrier_eV": "The Fermi level less the substrate's valence edge.", "work_of_separation_J_per_m2": "The energy to part the interface into two relaxed slabs, with the film still strained.", "shortest_distance_across_A": "The shortest distance between an atom of the substrate and one of the film.", "interface_dipole_eV": "How far joining raises the film's levels against the substrate's, from where a common vacuum level puts them."}, "search": ["the learned potential PET-MAD, with D3's dispersion, relaxed 32 placings, and has a work of separation of 3.02 J/m² for this one", "ZnPdF₆ ends, before relaxing and in one cell of its face, in F, F₂ at 1.2 Å, ZnPd at 1.7 Å, F₂ at 2.3 Å (the cut goes through a plane of F₂, and leaves it partly filled, with F)", "Ru ends, before relaxing and in one cell of its face, in Ru, Ru at 2.1 Å"], "other_endings": [], "bonding": "shortest distance across 1.99 Å (Ru–F, the film's atom first); contacts within 1.17 times their covalent radii and 0.7 Å of both atoms' shortest: Ru–F 15.4 per nm² at 1.99–2.10 Å", "structure": {"cell_A": [[4.864, 0.0, 0.0], [0.0, 5.347, 0.0], [0.0, 0.0, 48.0]], "symbols": "F F F Zn Pd F F F F F F Zn Pd F F F F F F Zn Pd F F F F F F Zn Pd F F F F F F Zn Pd F F F F F F Zn Pd F F F Ru Ru Ru Ru Ru Ru Ru Ru Ru Ru Ru Ru Ru Ru Ru Ru Ru Ru Ru Ru Ru Ru Ru Ru", "substrate_atoms": 48, "positions_from_the_learned_potential_A": [[0.7, 2.52, 7.4], [3.31, 3.33, 8.55], [3.98, 0.67, 8.54], [2.5, 4.96, 9.3], [4.85, 2.31, 9.1], [0.83, 3.96, 9.64], [1.53, 1.28, 9.63], [4.11, 2.07, 10.92], [3.25, 4.76, 11.09], [0.89, 0.15, 12.2], [1.63, 2.87, 12.23], [4.85, 1.85, 12.77], [2.44, 4.52, 12.81], [3.23, 0.83, 13.36], [4.0, 3.56, 13.37], [1.66, 4.28, 14.55], [0.77, 1.62, 14.64], [3.3, 2.34, 15.81], [4.07, 5.07, 15.83], [2.43, 4.05, 16.39], [0.0, 1.38, 16.39], [0.8, 3.04, 16.94], [1.56, 0.42, 16.96], [4.1, 1.15, 18.13], [3.2, 3.83, 18.22], [0.87, 4.55, 19.4], [1.64, 1.94, 19.41], [0.0, 0.92, 19.97], [2.43, 3.59, 19.97], [3.23, 5.25, 20.53], [4.0, 2.63, 20.54], [1.66, 3.36, 21.72], [0.77, 0.7, 21.81], [3.3, 1.42, 22.98], [4.07, 4.15, 23.0], [2.44, 3.14, 23.51], [0.01, 0.46, 23.54], [0.84, 2.1, 24.1], [1.63, 4.9, 24.06], [4.06, 0.4, 25.35], [3.01, 2.87, 25.6], [0.62, 3.69, 25.97], [0.16, 5.09, 28.17], [3.85, 4.39, 26.71], [1.51, 2.25, 26.84], [2.67, 3.87, 28.18], [2.56, 1.03, 28.05], [4.86, 2.31, 28.14], [1.04, 3.78, 40.6], [0.19, 5.12, 38.56], [1.02, 3.78, 36.43], [0.18, 5.12, 34.33], [1.0, 3.78, 32.18], [0.16, 5.11, 30.16], [1.04, 1.11, 40.6], [0.19, 2.44, 38.56], [1.02, 1.11, 36.43], [0.18, 2.44, 34.33], [1.01, 1.1, 32.18], [0.15, 2.43, 30.15], [3.47, 5.12, 40.6], [2.62, 1.11, 38.56], [3.45, 5.12, 36.43], [2.61, 1.11, 34.33], [3.43, 5.13, 32.18], [2.59, 1.11, 30.12], [3.47, 2.44, 40.6], [2.62, 3.78, 38.56], [3.45, 2.44, 36.43], [2.62, 3.78, 34.33], [3.43, 2.44, 32.18], [2.6, 3.79, 30.17]], "relaxed_positions_A": [[0.7, 2.52, 7.4], [3.31, 3.33, 8.55], [3.98, 0.67, 8.54], [2.5, 4.96, 9.3], [4.85, 2.31, 9.1], [0.83, 3.96, 9.64], [1.53, 1.28, 9.63], [4.11, 2.07, 10.92], [3.25, 4.76, 11.09], [0.89, 0.15, 12.2], [1.63, 2.87, 12.23], [4.85, 1.85, 12.77], [2.44, 4.52, 12.81], [3.23, 0.83, 13.36], [4.0, 3.56, 13.37], [1.66, 4.28, 14.55], [0.77, 1.62, 14.64], [3.3, 2.34, 15.81], [4.07, 5.07, 15.83], [2.43, 4.05, 16.39], [0.0, 1.38, 16.39], [0.8, 3.04, 16.94], [1.56, 0.42, 16.96], [4.1, 1.15, 18.13], [3.2, 3.83, 18.22], [0.87, 4.55, 19.4], [1.64, 1.94, 19.41], [0.0, 0.92, 19.97], [2.43, 3.59, 19.97], [3.23, 5.25, 20.53], [4.0, 2.63, 20.54], [1.66, 3.36, 21.72], [0.77, 0.7, 21.81], [3.3, 1.42, 22.98], [4.07, 4.15, 23.0], [2.45, 3.14, 23.56], [-0.0, 0.46, 23.55], [0.82, 2.11, 24.07], [1.62, 4.9, 24.06], [4.01, 0.39, 25.34], [3.0, 2.89, 25.57], [0.58, 3.67, 25.95], [0.19, 5.09, 28.19], [3.86, 4.41, 26.75], [1.52, 2.27, 26.85], [2.69, 3.89, 28.2], [2.59, 1.04, 28.04], [4.87, 2.32, 28.16], [1.05, 3.79, 40.59], [0.2, 5.12, 38.55], [1.03, 3.78, 36.41], [0.2, 5.12, 34.29], [1.01, 3.78, 32.18], [0.18, 5.11, 30.18], [1.05, 1.11, 40.59], [0.2, 2.45, 38.55], [1.03, 1.11, 36.41], [0.2, 2.44, 34.28], [1.02, 1.11, 32.17], [0.18, 2.43, 30.18], [3.48, 5.12, 40.59], [2.64, 1.11, 38.55], [3.46, 5.12, 36.41], [2.64, 1.11, 34.28], [3.45, 5.13, 32.17], [2.61, 1.11, 30.14], [3.48, 2.45, 40.59], [2.64, 3.79, 38.55], [3.46, 2.45, 36.41], [2.64, 3.78, 34.28], [3.44, 2.44, 32.17], [2.62, 3.79, 30.2]], "largest_force_eV_per_A": 0.024}, "notes_on_the_results": {"warnings": ["ZnPdF₆'s bare levels, and so the dipole, are those of its partly filled plane, and may be far from a real surface's. So may the line-up, where the crystals hardly bond.", "The joined cell has rearranged, moving an atom of F in ZnPdF₆ by 2.5 Å, and another search could end elsewhere.", "The crystals have begun to react or mix, and the values include that. These atoms have lost at least half of their shortest bonds to their own crystal, and are bonded to the other: 1 F of ZnPdF₆ (from Pd to Ru) and 1 F of ZnPdF₆ (from Zn to Ru)."]}, "run_times": ["structure search with the learned potential PET-MAD and D3 (72 atoms): 186 s on 16 vCPUs (Intel Xeon).", "r²SCAN+rVV10 potentials and edges of a bulk crystal in our DFT code (8 atoms): 8 s on 16 vCPUs (AMD EPYC).", "HSE06 band edges of a bulk crystal in our DFT code (8 atoms): 15 s on 16 vCPUs (AMD EPYC).", "r²SCAN+rVV10 relaxation of a slab in our DFT code, 3 runs (24 to 72 atoms): 62 to 409 s each on 16 vCPUs (AMD EPYC, Intel Xeon).", "r²SCAN+rVV10 single point of a slab in our DFT code, 3 runs (24 to 72 atoms): 43 to 253 s each on 16 vCPUs (AMD EPYC, Intel Xeon)."]}